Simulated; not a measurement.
{"series": "Adsorption of CO on anatase TiO₂(001)", "what_changes": "how the surface is ended", "about": "These values are gathered from the members' own records, and the series may have further members that aren't given here. A pair of members is compared in the methods that have both. The methods disagree on it if two put it in opposite orders, each by more than any stated margin, and it's otherwise too close to tell if one is within that margin. Signs are counted likewise. A percentage is null where the mean size is within the margin. Agreement between methods doesn't show that they're right.", "quantities": [{"quantity": "adsorption energy, in eV", "methods_and_checks": ["Plane-wave PAW DFT, with one adsorbate in a periodic slab's cell. A learned potential proposed the poses, r²SCAN+rVV10 relaxed the best, and the other functionals took its lowest structure, which they relaxed again on metals and left as it was elsewhere, so another form may be lower in them. Each value is for the lowest structure found in which the adsorbate stays whole, counted from the clean slab and the free adsorbate, and is negative for binding. A member that reacted in every start, or in effect in its lowest structure, is missing. Reactions weren't searched for and no barrier was calculated, so a member with no remark on a lower product may be only metastable too. Members can also differ in their cell, as each one's coverage shows, and unlike surfaces in their slab's thickness and in how fully they're ended."], "members": [{"member": "bare anatase TiO₂(001)", "note": "0.8 per nm²; C bonded to the surface's Ti at 2.08 Å, with 1 Ti–O bond of the slab opened; counted from a metastable form of the clean slab", "r²SCAN+rVV10": -1.55, "rev-vdW-DF2": -1.32, "RPBE-D3": -1.01, "HSE06-D3": -1.63, "ωB97M-V": -1.17}, {"member": "fluorinated anatase TiO₂(001), with 4.7 terminal F per nm²", "note": "0.8 per nm²; C bonded to the surface's Ti at 2.42 Å; its class is unchecked against measurements", "r²SCAN+rVV10": -0.28, "rev-vdW-DF2": -0.17, "RPBE-D3": -0.01, "HSE06-D3": -0.12, "ωB97M-V": -0.19}, {"member": "hydroxylated anatase TiO₂(001), with 4.7 terminal OH per nm²", "note": "0.8 per nm²; no bond to the surface; its class is unchecked against measurements", "r²SCAN+rVV10": -0.26, "rev-vdW-DF2": -0.23, "RPBE-D3": -0.25, "HSE06-D3": -0.29, "ωB97M-V": -0.23}], "agreement": {"margin": 0.05, "all methods": {"on_each_member's_sign": {"agree": 2, "disagree": 0, "too_close_to_tell": 1}, "on_each_pair's_order": {"agree": 2, "disagree": 0, "too_close_to_tell": 1}}, "rev-vdW-DF2 against r²SCAN+rVV10": {"on_each_member's_sign": {"agree": 3, "disagree": 0}, "on_each_pair's_order": {"agree": 2, "disagree": 0, "too_close_to_tell": 1}, "mean_difference": 0.123, "mean_absolute_difference_as_percent_of_the_mean_size": 17.7, "mean_absolute_difference_in_changes_between_members_as_percent_of_their_mean_size": 15.5}, "RPBE-D3 against r²SCAN+rVV10": {"on_each_member's_sign": {"agree": 2, "disagree": 0, "too_close_to_tell": 1}, "on_each_pair's_order": {"agree": 2, "disagree": 0, "too_close_to_tell": 1}, "mean_difference": 0.273, "mean_absolute_difference_as_percent_of_the_mean_size": 39.2, "mean_absolute_difference_in_changes_between_members_as_percent_of_their_mean_size": 41.1}, "HSE06-D3 against r²SCAN+rVV10": {"on_each_member's_sign": {"agree": 3, "disagree": 0}, "on_each_pair's_order": {"agree": 2, "disagree": 0, "too_close_to_tell": 1}, "mean_difference": 0.0167, "mean_absolute_difference_as_percent_of_the_mean_size": 12.9, "mean_absolute_difference_in_changes_between_members_as_percent_of_their_mean_size": 18.6}, "ωB97M-V against r²SCAN+rVV10": {"on_each_member's_sign": {"agree": 3, "disagree": 0}, "on_each_pair's_order": {"agree": 2, "disagree": 0, "too_close_to_tell": 1}, "mean_difference": 0.167, "mean_absolute_difference_as_percent_of_the_mean_size": 23.9, "mean_absolute_difference_in_changes_between_members_as_percent_of_their_mean_size": 27.1}}}]}